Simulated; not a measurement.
{"property": "how strain changes a point defect's energies", "host": "α-Al2O3", "formula": "Al2O3", "defect": "a vacancy of O paired with a vacancy of O", "symbol": "v_O–v_O", "method": "Plane-wave PAW DFT, in a supercell of 190 sites with one k-point away from Γ, Gaussian smearing of 0.01 eV and no symmetry, at 0 K and without vibrations, dispersion or spin–orbit coupling. Each charge starts from its own lowest site, structure and spin, which a search of many sites, rebonded shapes and random moves had found in r²SCAN and HSE06, without strain and with an older build. HSE06 relaxed the atoms to 0.005 eV/Å without strain, and to 0.01 at each strain of the series. DD-r²SCAN and r²SCAN each moved the atoms again, without strain. Each method has its own lattice and elastic constants, and its cutoff's middle is 510 eV in HSE06, 570 eV in DD-r²SCAN and 570 eV in r²SCAN. DD-r²SCAN is a dielectric-dependent global hybrid on r²SCAN, whose 32.2% of exact exchange is the inverse of r²SCAN's optical permittivity. G₀W₀ gives only the slope of the host's gap, on r²SCAN's orbitals and lattice and among 4×4×4 k-points. Each relaxed cell was searched for lower electronic states, with an open shell's net spin held. A strained one starts from the unstrained structure and magnetic order, so another form may come lower under strain. Dipoles come from the stress less the perfect supercell's, averaged over the defect's own symmetry. Charged formation energies have Kumagai and Oba's correction, with r²SCAN's static permittivity and its slope in the strain. Their dipoles take the band edge's own slope, in place of the program's estimated offset.", "known_error": "Against measurements, and as a share of their mean size, HSE06 missed the volumes of 12 dopants in Si, Ge, GaAs and diamond by 20% on average, the pressure shifts of 16 levels in Si, Ge, GaAs and InP by 19%, and the traceless dipoles of 6 defects in Si and diamond by 26%, with every clear sign right. Most of those levels' shifts are largely the band's own. No other host was checked, and so no oxide or nitride.", "definitions": "Strain and stress are positive in tension. The conventional cell's a lies along x and its b in the plane of x and y, and tensors are listed as xx, yy, zz, yz, xz and xy. The elastic dipole is minus the formation energy's slope in the strain, with the atoms' chemical potentials fixed. The relaxation volume is that energy's slope in the pressure, where 1 Å³ is 6.24 meV/GPa. It's the crystal's change of volume at a fixed number of sites. An atom's listed neighbours are only its nearest, and may leave out bonds that are over about a tenth longer. So these volumes and the series leave out the new site that a vacancy's atom may take elsewhere, which its formation volume and enthalpy would include. A charged defect's values depend on where its electrons go, and have the Fermi level tied to the valence band's top unless they name the conduction band. Where a strain splits either edge, dipoles and slopes take its mean, while the series takes the highest valence state and the lowest conduction one. Under biaxial strain the crystal is a film on the named plane with a free face, and under uniaxial stress a bar along the named direction with free sides, both by linear elasticity. Slopes are for the printed orientation under each equivalent plane or direction. The series takes at each sign the one that lowers the energy most, as if the defect could turn. Each charge is oriented and turned by itself, so the difference of two charges' printed slopes needn't be a level's. The values hold only for the printed form and its copies under the host's symmetry. Any form on an unlike site or along an unlike bond wasn't strained, though it can lie close in energy and have slopes of the other sign.", "notes": ["By the search it can also take the charge -4, -2, -1 and +4, at which it wasn't strained.", "All the methods share a supercell and k-point that needn't have the host's symmetry. Where an unpaired electron has nearly equal orbitals to choose from, that can pick one or turn the dipole."], "host_crystal": {"space_group": "R-3c", "a_b_c_Å": {"HSE06": [4.753, 4.753, 12.98], "DD-r²SCAN": [4.719, 4.719, 12.89], "r²SCAN": [4.759, 4.759, 12.996]}, "volume_per_atom_Å3": {"HSE06": 8.46, "DD-r²SCAN": 8.29, "r²SCAN": 8.5}, "bulk_modulus_GPa": {"HSE06": 258, "DD-r²SCAN": 277, "r²SCAN": 255}, "elastic_constants_in_HSE06_GPa": {"C11": 500, "C12": 166, "C13": 121, "C14": 21, "C24": -21, "C33": 503, "C44": 150, "C56": 21, "C66": 167}, "band_gap_eV": {"HSE06": 8.17, "DD-r²SCAN": 10.51, "r²SCAN": 7.15}, "gap_under_pressure_meV_per_GPa": {"HSE06": 51.3, "DD-r²SCAN": 50.2, "r²SCAN": 49.6, "G₀W₀": 56.8}, "dipole_to_add_per_unit_charge_for_the_conduction_band_in_HSE06_eV": [17.6, 17.6, 5.3, 0.0, 0.0, 0.0]}, "states": [{"charge": 2, "net_spin_μB": 0, "structure_in_HSE06": {"point_group_within_0.1_Å": "-1", "in_words": "A site of O, which in the perfect crystal has 4 neighbours at a mean 1.91 Å, is empty, with 4 Al at 1.90 to 2.13 Å from its middle. A second has the same distances.", "nearest_atoms_Å": ["Al 0.00 -1.41 0.21", "Al 0.00 1.41 -0.20", "Al -2.56 -0.01 2.04", "Al 2.56 0.01 -2.04", "Al -0.06 -1.47 -2.52", "Al 0.06 1.47 2.53"]}, "elastic_dipole_eV": {"HSE06": [2.0, -3.5, 15.6, 4.7, -0.9, 1.0], "DD-r²SCAN": [1.2, -3.2, 15.5, 4.3, -1.2, 1.3], "r²SCAN": [1.4, -3.2, 15.7, 4.2, -1.1, 1.1]}, "relaxation_volume_Å3": {"HSE06": 3.2, "DD-r²SCAN": 2.8, "r²SCAN": 3.1}, "relaxation_volume_with_the_Fermi_level_at_the_conduction_band_Å3": {"HSE06": 19.6, "DD-r²SCAN": 18.9, "r²SCAN": 19.0}, "slopes_of_the_formation_energy": {"meV_per_%_of_biaxial_strain": {"(0 0 1)": {"HSE06": 90, "DD-r²SCAN": 95, "r²SCAN": 92}}, "meV_per_%_of_strain_under_uniaxial_stress": {"[1 0 0]": {"HSE06": 5, "DD-r²SCAN": 13, "r²SCAN": 11}, "[0 1 0]": {"HSE06": 58, "DD-r²SCAN": 60, "r²SCAN": 58}, "[1 1 0]": {"HSE06": 32, "DD-r²SCAN": 28, "r²SCAN": 29}}}}, {"charge": 1, "net_spin_μB": 1, "structure_in_HSE06": {"point_group_within_0.04_Å": "-1", "in_words": "A site of O, which in the perfect crystal has 4 neighbours at a mean 1.91 Å, is empty, with 4 Al at 1.82 to 2.06 Å from its middle. A second has the same distances. The largest moments, in μB, are 0.14 on Al, 0.14 on Al, 0.10 on Al and 0.10 on Al.", "nearest_atoms_Å": ["Al 0.02 1.34 -0.24", "Al -0.02 -1.34 0.24", "Al -2.44 -0.01 1.97", "Al 2.44 0.01 -1.98", "Al -0.04 -1.43 -2.47", "Al 0.04 1.43 2.47"]}, "elastic_dipole_eV": {"HSE06": [-2.2, -4.5, 5.9, 2.2, 0.7, 1.4], "DD-r²SCAN": [-2.3, -4.6, 6.0, 2.3, 0.8, 1.4], "r²SCAN": [-2.1, -4.5, 6.3, 2.3, 0.7, 1.2]}, "relaxation_volume_Å3": {"HSE06": 0.0, "DD-r²SCAN": 0.0, "r²SCAN": 0.1}, "relaxation_volume_with_the_Fermi_level_at_the_conduction_band_Å3": {"HSE06": 8.2, "DD-r²SCAN": 8.0, "r²SCAN": 8.0}, "slopes_of_the_formation_energy": {"meV_per_%_of_biaxial_strain": {"(0 0 1)": {"HSE06": 95, "DD-r²SCAN": 97, "r²SCAN": 95}}, "meV_per_%_of_strain_under_uniaxial_stress": {"[1 0 0]": {"HSE06": 22, "DD-r²SCAN": 24, "r²SCAN": 22}, "[0 1 0]": {"HSE06": 53, "DD-r²SCAN": 54, "r²SCAN": 52}, "[1 1 0]": {"HSE06": 25, "DD-r²SCAN": 25, "r²SCAN": 26}}}}, {"charge": 0, "net_spin_μB": 0, "structure_in_HSE06": {"point_group_within_0.1_Å": "-1", "in_words": "A site of O, which in the perfect crystal has 4 neighbours at a mean 1.91 Å, is empty, with 2 Al at 1.73 to 1.79 Å and 2 Al at 1.98 Å from its middle. A second has the same distances.", "nearest_atoms_Å": ["Al 0.06 1.28 -0.30", "Al -0.06 -1.28 0.30", "Al -2.32 0.00 1.89", "Al 2.32 0.00 -1.90", "Al -0.01 -1.39 -2.40", "Al 0.01 1.39 2.40"]}, "elastic_dipole_eV": {"HSE06": [-4.2, -3.5, -2.3, -0.3, 1.7, 2.3], "DD-r²SCAN": [-4.3, -3.5, -2.5, -0.4, 1.9, 2.3], "r²SCAN": [-4.1, -3.4, -2.0, -0.2, 1.6, 2.1]}, "relaxation_volume_Å3": {"HSE06": -2.0, "DD-r²SCAN": -2.0, "r²SCAN": -2.0}, "slopes_of_the_formation_energy": {"meV_per_%_of_biaxial_strain": {"(0 0 1)": {"HSE06": 65, "DD-r²SCAN": 66, "r²SCAN": 66}}, "meV_per_%_of_strain_under_uniaxial_stress": {"[1 0 0]": {"HSE06": 27, "DD-r²SCAN": 28, "r²SCAN": 27}, "[0 1 0]": {"HSE06": 44, "DD-r²SCAN": 44, "r²SCAN": 42}, "[1 1 0]": {"HSE06": -2, "DD-r²SCAN": -2, "r²SCAN": 0}}}}], "levels": [{"transition": "(+2/+1)", "above_the_valence_band_eV": {"HSE06": 3.75, "DD-r²SCAN": 4.76, "r²SCAN": 2.9}, "growth_of_its_distance_from_the_valence_band_meV_per_GPa": {"HSE06": -20, "DD-r²SCAN": -18, "r²SCAN": -19}, "growth_of_its_distance_from_the_conduction_band_meV_per_GPa": {"HSE06": 71, "DD-r²SCAN": 68, "r²SCAN": 69}}, {"transition": "(+1/0)", "above_the_valence_band_eV": {"HSE06": 4.31, "DD-r²SCAN": 5.51, "r²SCAN": 3.57}, "growth_of_its_distance_from_the_valence_band_meV_per_GPa": {"HSE06": -13, "DD-r²SCAN": -12, "r²SCAN": -13}, "growth_of_its_distance_from_the_conduction_band_meV_per_GPa": {"HSE06": 64, "DD-r²SCAN": 62, "r²SCAN": 62}}], "agreement_of_the_methods": "Each of the defect's volumes and slopes has 3 methods. Of the 19 that aren't close to zero, they agree on every sign, and their range is a median 4% of the largest size. They agree on the order of the charges' volumes.", "series_in_HSE06": {"hydrostatic_pressure": {"volume_change_%": [-1.5, 0.0, 1.5], "pressure_GPa": [3.99, 0.0, -3.74], "band_gap_eV": [8.369, 8.17, 7.973], "charge_+2": {"change_in_formation_energy_meV": [71, 0, -82], "the_same_at_the_conduction_band_meV": [469, 0, -476], "mean_distance_from_an_empty_site_of_O_to_its_neighbours_Å": [2.002, 2.018, 2.034]}, "charge_+1": {"change_in_formation_energy_meV": [-6, 0, -6], "the_same_at_the_conduction_band_meV": [193, 0, -203], "mean_distance_from_an_empty_site_of_O_to_its_neighbours_Å": [1.93, 1.946, 1.961]}, "charge_0": {"change_in_formation_energy_meV": [-56, 0, 42], "mean_distance_from_an_empty_site_of_O_to_its_neighbours_Å": [1.856, 1.87, 1.885]}, "(+2/+1)_above_the_valence_band_eV": [3.671, 3.747, 3.823], "(+1/0)_above_the_valence_band_eV": [4.257, 4.307, 4.355]}, "biaxial_strain_on_(0 0 1)": {"strain_%": [-2.0, -1.0, 0.0, 1.0, 2.0], "stress_GPa": [-13.01, -6.29, 0.0, 5.88, 11.37], "volume_change_per_unit_strain": 1.52, "band_gap_eV": [8.594, 8.408, 8.17, 7.843, 7.519], "rise_of_the_valence_top_beyond_its_mean_slope_meV": [222, 88, 0, -2, -6], "charge_+2": {"change_in_formation_energy_meV": [196, 68, 0, 72, 106], "the_same_at_the_conduction_band_meV": [1044, 544, 0, -582, -1196], "mean_distance_from_an_empty_site_of_O_to_its_neighbours_Å": [1.982, 2.0, 2.018, 2.037, 2.056]}, "charge_+1": {"change_in_formation_energy_meV": [-24, -21, 0, 80, 131], "the_same_at_the_conduction_band_meV": [400, 217, 0, -247, -520], "mean_distance_from_an_empty_site_of_O_to_its_neighbours_Å": [1.913, 1.929, 1.946, 1.963, 1.981]}, "charge_0": {"change_in_formation_energy_meV": [-178, -77, 0, 54, 85], "mean_distance_from_an_empty_site_of_O_to_its_neighbours_Å": [1.84, 1.855, 1.87, 1.886, 1.902]}, "(+2/+1)_above_the_valence_band_eV": [3.527, 3.658, 3.747, 3.756, 3.772], "(+1/0)_above_the_valence_band_eV": [4.153, 4.251, 4.307, 4.281, 4.261]}, "uniaxial_stress_along_[1 0 0]_unless_another_is_named": {"strain_%": [-1.0, 0.0, 1.0], "stress_GPa": [-4.3, 0.0, 4.23], "volume_change_per_unit_strain": 0.53, "band_gap_eV": [8.242, 8.17, 8.053], "rise_of_the_valence_top_beyond_its_mean_slope_meV": [40, 0, 0], "charge_+2": {"direction": ["[0 1 0]", null, "[1 0 0]"], "change_in_formation_energy_meV": [17, 0, -4], "the_same_at_the_conduction_band_meV": [161, 0, -238], "mean_distance_from_an_empty_site_of_O_to_its_neighbours_Å": [2.013, 2.018, 2.023]}, "charge_+1": {"direction": ["[0 1 0]", null, "[1 0 0]"], "change_in_formation_energy_meV": [-17, 0, 15], "the_same_at_the_conduction_band_meV": [55, 0, -102], "mean_distance_from_an_empty_site_of_O_to_its_neighbours_Å": [1.941, 1.946, 1.95]}, "charge_0": {"direction": ["[0 1 0]", null, "[1 1 0]"], "change_in_formation_energy_meV": [-49, 0, -9], "mean_distance_from_an_empty_site_of_O_to_its_neighbours_Å": [1.866, 1.87, 1.878]}, "(+2/+1)_above_the_valence_band_eV": [3.714, 3.747, 3.766], "(+1/0)_above_the_valence_band_eV": [4.276, 4.307, 4.283]}}, "run_times": ["HSE06 relaxation and search for lower states of the perfect supercell, in the DFT code (190 atoms): 35 s on one H200.", "HSE06 relaxation and search for lower states, in the DFT code, 2 runs (188 atoms): 27 to 34 s each on one H200.", "HSE06 relaxations and searches for lower states under strain of the perfect supercell, in the DFT code (190 atoms): 43 s on one H100.", "HSE06 relaxations and searches for lower states under strain of the perfect supercell, in the DFT code, 4 runs (190 atoms): 38 to 74 s each on one H200.", "HSE06 relaxations and searches for lower states under strain, in the DFT code, 2 runs (188 atoms): 122 to 210 s each on one H200.", "HSE06 relaxation and search for lower states, in the DFT code (188 atoms): 25 s on one H100.", "HSE06 relaxations and searches for lower states under strain, in the DFT code (188 atoms): 135 s on one H100.", "DD-r²SCAN relaxation and search for lower states of the perfect supercell, in the DFT code (190 atoms): 36 s on one H200.", "DD-r²SCAN relaxation and search for lower states, in the DFT code, 3 runs (188 atoms): 34 to 122 s each on one H200.", "r²SCAN relaxation and search for lower states of the perfect supercell, in the DFT code (190 atoms): 118 s on 8 vCPUs (AMD EPYC).", "r²SCAN relaxation and search for lower states, in the DFT code, 3 runs (188 atoms): 125 to 687 s each on 8 vCPUs (AMD EPYC)."]}